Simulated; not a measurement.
{"material": "Pnma SrCaSi(100) on I4₁/amd TiO₂(101)", "family": "junctions of semiconductors and insulators", "design": {"substrate": "TiO2 I4_1/amd", "film": "SrCaSi", "fit": 1}, "method": "One abrupt interface between two stoichiometric slabs in vacuum, at 0 K, with the film strained to the substrate. Indices are on the axes of each space group's standard setting. Each crystal was relaxed beforehand in r²SCAN+rVV10 in VASP. The learned potential PET-MAD ranked its faces and endings, and with D3 chose the arrangement, and but for magnetic metals and some other magnets set the film's thinning and inner displacements and each slab's far face, which DFT holds as they are. r²SCAN+rVV10 in our DFT code (PAW, 480 eV, dipole correction) relaxed up to 6 Å on each side of the interface, and the same atoms of each slab alone, for up to three pairs of endings. The values are those of the pair with the highest work of separation less the cost of its two cuts, which is the potential's less what the bare slabs gain in DFT. Band edges are those of the unstrained bulk crystals in HSE06, plus any spin–orbit shift from r²SCAN in VASP, lined up by the atoms' potentials in each slab's middle, and followed to the interface along any field there.", "check_against_measurements": {"summary": "The valence offsets were compared with published measurements on 103 pairs, whatever face was measured, and the conduction offsets on 40, many of them derived from measured gaps. They were 0.91 and 0.93 eV off (root mean square). Half of the valence offsets were within 0.38 eV, but 19 missed by over 1 eV, and the worst by 3.9 eV. Sorted afterwards, those with a face that is said to be made neutral by a partly filled plane, or with a warning of a field, did no better than predicting no change, and those with a gap of over 6 eV were about 1.2 eV off. The work and the dipole are unchecked. About a fifth of the library was added after this comparison: most of its magnets, ordered alloys and semimetals, every crystal of over 24 atoms, and those with Pr, Nd or a noble gas.", "properties": {"valence offset": {"bar": "missed, with a mean error in a change of 0.92 eV, against a bar of 0.35 and 1.76 for predicting no change", "least_change_taken_as_resolved": "0.95 eV"}, "conduction offset": {"bar": "missed, with a mean error in a change of 0.70 eV, against a bar of 0.35 and 1.42 for predicting no change", "least_change_taken_as_resolved": "0.95 eV"}}}, "known_limit": "Our DFT code often warns that a k-mesh, which is shifted off Γ, lacks the crystal's symmetry. For 107 bulk crystals with that warning, the HSE06 gaps were within 0.1 eV of VASP's. Its effect on the slabs is untested.", "warnings": ["Nothing tests how far the two crystals would react in time, or whether this interface could be grown. Other faces, endings or oxygen contents can give very different values."], "caution": "Some of these results are doubtful; see the notes after them.", "substrate": {"formula": "TiO2", "space_group": "I4_1/amd", "lattice_lengths_A": [3.785, 3.785, 9.516], "face": "(101)", "cells_in_the_ending": 1, "outer_planes_before_relaxing": "O, TiO at 0.8 Å, TiO at 1.5 Å, O at 2.3 Å", "on_the_relaxed_bare_face": "each element's outermost atom lies at a depth of 0.0 Å for O and 0.8 Å for Ti", "hse06_gap_eV": 3.59, "r2scan_rvv10_gap_without_spin_orbit_coupling_eV": 2.48, "spin_orbit_coupling_included": false, "bare_ionisation_energy_eV": 8.53, "bare_electron_affinity_eV": 4.94}, "film": {"formula": "SrCaSi", "space_group": "Pnma", "lattice_lengths_A": [8.066, 4.911, 9.105], "face": "(100)", "cells_in_the_ending": 1, "outer_planes_before_relaxing": "Sr, Ca at 1.0 Å, Si₂ at 1.8 Å, Ca at 2.7 Å", "on_the_relaxed_bare_face": "each element's outermost atom lies at a depth of 0.0 Å for Sr, 0.7 Å for Ca and 1.3 Å for Si", "note": "The lattice lengths are the unstrained crystal's, and the bare levels the strained film's.", "hse06_gap_eV": 0.84, "r2scan_rvv10_gap_without_spin_orbit_coupling_eV": 0.67, "spin_orbit_coupling_included": true, "bare_ionisation_energy_eV": 2.86, "bare_electron_affinity_eV": 2.02}, "fit": "2 cells of SrCaSi(100) on 5 of TiO₂(101), with [010] along [10-1], in 96.9 Å² and 252 atoms; the film is strained by +4.3% and +3.9% in the plane and −2.5% along its normal", "values": {"valence_offset_eV": 2.92, "conduction_offset_eV": 0.17, "work_of_separation_J_per_m2": 1.44, "shortest_distance_across_A": 2.18, "interface_dipole_eV": -2.75, "alignment": "staggered (type II), with the lower conduction edge in TiO₂ and the higher valence edge in SrCaSi"}, "standard_errors": {"valence_offset_eV": 0.2, "conduction_offset_eV": 0.2, "interface_dipole_eV": 0.2}, "definitions": {"valence_offset_eV": "The film's valence edge less the substrate's.", "conduction_offset_eV": "The film's conduction edge less the substrate's.", "work_of_separation_J_per_m2": "The energy to part the interface into two relaxed slabs, with the film still strained.", "shortest_distance_across_A": "The shortest distance between an atom of the substrate and one of the film.", "interface_dipole_eV": "How far joining raises the film's levels against the substrate's, from where a common vacuum level puts them.", "standard_errors": "Rough allowances for tied endings, a field in a slab, charge in r²SCAN's bands or a semimetal's gap on the k-mesh. They aren't statistical, and leave out the method's own error."}, "search": ["the learned potential PET-MAD, with D3's dispersion, relaxed 32 placings, and has a work of separation of 1.45 J/m² for this one", "TiO₂ ends, before relaxing and in one cell of its face, in O, TiO at 0.8 Å, TiO at 1.5 Å, O at 2.3 Å", "SrCaSi ends, before relaxing and in one cell of its face, in Sr, Ca at 1.0 Å, Si₂ at 1.8 Å, Ca at 2.7 Å"], "other_endings": [], "bonding": "shortest distance across 2.18 Å (Ca–O, the film's atom first); contacts within 1.17 times their covalent radii and 0.7 Å of both atoms' shortest: Ca–O 6.2 per nm² at 2.18–2.68 Å, Sr–O 6.2 per nm² at 2.36–2.86 Å", "structure": {"cell_A": [[0.0, 10.242, 0.0], [-9.463, -5.121, 0.0], [0.0, 0.0, 57.6]], "symbols": "O Ti O O Ti O O Ti O O Ti O O Ti O O Ti O O Ti O O Ti O O Ti O O Ti O O Ti O O Ti O O Ti O O Ti O O Ti O O Ti O O Ti O O Ti O O Ti O O Ti O O Ti O O Ti O O Ti O O Ti O O Ti O O Ti O O Ti O O Ti O O Ti O O Ti O O Ti O O Ti O O Ti O O Ti O O Ti O O Ti O O Ti O O Ti O O Ti O O Ti O O Ti O O Ti O O Ti O O Ti O O Ti O O Ti O O Ti O O Ti O O Ti O O Ti O O Ti O O Ti O O Ti O O Ti O O Ti O O Ti O O Ti O O Ti O O Ti O O Ti O Sr Ca Si Si Ca Sr Sr Ca Si Si Ca Sr Sr Ca Si Si Ca Sr Sr Ca Si Si Ca Sr Sr Ca Si Si Ca Sr Sr Ca Si Si Ca Sr Sr Ca Si Si Ca Sr Sr Ca Si Si Ca Sr Sr Ca Si Si Ca Sr Sr Ca Si Si Ca Sr Sr Ca Si Si Ca Sr Sr Ca Si Si Ca Sr", "substrate_atoms": 180, "positions_from_the_learned_potential_A": [[-7.57, 0.95, 6.75], [-7.57, 2.56, 7.61], [-5.68, 3.06, 7.39], [-7.57, 4.52, 8.16], [-5.69, 4.89, 8.17], [-7.57, 1.63, 9.12], [-5.68, 4.5, 10.21], [-7.57, 1.14, 11.01], [-5.68, 1.54, 11.14], [-7.57, 3.02, 11.69], [-5.68, 3.39, 11.84], [-7.57, 0.11, 12.57], [-5.68, 3.05, 13.74], [-5.68, 4.9, 14.48], [-5.68, 0.14, 14.62], [-7.57, 1.62, 15.21], [-5.68, 1.99, 15.36], [-5.68, 3.83, 16.09], [-5.68, 1.65, 17.26], [-5.68, 3.5, 17.99], [-7.57, 3.86, 18.14], [-7.57, 0.22, 18.73], [-5.68, 0.59, 18.87], [-5.68, 2.43, 19.61], [-5.68, 0.25, 20.78], [-5.68, 2.1, 21.51], [-7.57, 2.42, 21.69], [-5.68, 3.94, 22.17], [-7.57, 4.3, 22.29], [-5.7, 0.97, 23.19], [-7.51, 3.8, 24.21], [-5.69, 0.52, 25.14], [-7.57, 0.88, 25.26], [-5.67, 2.41, 26.09], [-7.61, 2.8, 25.67], [-7.63, 4.4, 26.66], [-3.79, 0.95, 6.75], [-3.79, 2.56, 7.61], [-1.89, 3.06, 7.39], [-3.79, 4.52, 8.16], [-1.9, 4.89, 8.17], [-3.79, 1.63, 9.12], [-1.89, 4.5, 10.21], [-3.78, 1.14, 11.01], [-1.89, 1.54, 11.14], [-3.79, 3.02, 11.69], [-1.89, 3.39, 11.84], [-3.79, 0.11, 12.57], [-1.89, 3.05, 13.74], [-1.89, 4.9, 14.48], [-1.89, 0.14, 14.62], [-3.79, 1.62, 15.21], [-1.89, 1.99, 15.36], [-1.89, 3.83, 16.09], [-1.89, 1.65, 17.26], [-1.89, 3.5, 17.99], [-3.79, 3.86, 18.14], [-3.79, 0.22, 18.73], [-1.89, 0.59, 18.87], [-1.89, 2.43, 19.61], [-1.89, 0.25, 20.78], [-1.89, 2.1, 21.51], [-3.78, 2.41, 21.68], [-1.89, 3.93, 22.21], [-3.78, 4.3, 22.27], [-1.87, 0.96, 23.18], [-3.83, 3.78, 24.17], [-1.91, 0.54, 25.07], [-3.81, 0.84, 25.22], [-1.89, 2.36, 25.94], [-3.77, 2.76, 25.62], [-3.69, 4.36, 26.6], [-5.68, 6.07, 6.75], [-5.68, -2.56, 7.61], [-3.79, 8.18, 7.39], [-5.68, -0.61, 8.16], [-3.79, -0.23, 8.17], [-5.68, 6.75, 9.12], [-3.79, -0.62, 10.21], [-5.67, 6.26, 11.01], [-3.79, 6.66, 11.14], [-5.68, -2.1, 11.69], [-3.79, -1.74, 11.84], [-5.68, 5.23, 12.57], [-3.79, 8.17, 13.74], [-3.79, -0.22, 14.48], [-3.79, 5.26, 14.62], [-5.68, 6.74, 15.21], [-3.79, 7.11, 15.36], [-3.79, -1.29, 16.09], [-3.79, 6.77, 17.26], [-3.79, -1.62, 17.99], [-5.68, -1.26, 18.14], [-5.68, 5.34, 18.73], [-3.79, 5.71, 18.87], [-3.79, 7.55, 19.61], [-3.79, 5.38, 20.78], [-3.79, 7.22, 21.51], [-5.68, -2.71, 21.7], [-3.79, -1.18, 22.2], [-5.68, -0.78, 22.32], [-3.79, 6.08, 23.2], [-5.65, -1.31, 24.24], [-3.77, 5.65, 25.06], [-5.67, 5.88, 25.52], [-3.8, 7.46, 25.91], [-5.67, -2.27, 25.74], [-5.81, -0.72, 26.69], [-0.0, 0.95, 6.75], [-0.0, 2.56, 7.61], [-7.57, -2.06, 7.39], [-0.0, 4.52, 8.16], [-7.58, -0.23, 8.17], [-0.0, 1.63, 9.12], [-7.57, -0.62, 10.21], [-9.46, -3.98, 11.01], [-7.57, -3.58, 11.14], [-0.0, 3.02, 11.69], [-7.57, -1.74, 11.84], [-0.0, 0.11, 12.57], [-7.57, -2.07, 13.74], [-7.57, -0.22, 14.48], [-7.57, 5.26, 14.62], [-0.0, 1.62, 15.21], [-7.57, -3.13, 15.36], [-7.57, -1.29, 16.09], [-7.57, -3.47, 17.26], [-7.57, -1.62, 17.99], [0.0, 3.86, 18.14], [-0.0, 0.22, 18.73], [-7.57, 5.71, 18.87], [-7.57, -2.69, 19.61], [-7.57, 5.38, 20.78], [-7.57, -3.02, 21.51], [-9.46, -2.7, 21.69], [-7.57, -1.19, 22.23], [-9.46, -0.81, 22.31], [-7.56, 6.08, 23.2], [-0.03, 3.8, 24.25], [-7.57, 5.67, 25.06], [-9.46, -4.3, 25.39], [-7.55, -2.77, 25.91], [-9.44, -2.31, 25.78], [-9.3, -0.64, 26.66], [-1.9, 6.07, 6.75], [-1.9, 7.68, 7.61], [-0.0, 8.18, 7.39], [-1.9, -0.61, 8.16], [-0.01, 10.01, 8.17], [-1.89, 6.75, 9.12], [-0.0, 9.62, 10.21], [-1.89, 6.26, 11.01], [-9.46, 1.54, 11.14], [-1.89, 8.14, 11.69], [0.0, 8.51, 11.84], [-1.89, 5.23, 12.57], [0.0, 8.17, 13.74], [0.0, 10.02, 14.48], [0.0, 5.26, 14.62], [-1.89, 6.74, 15.21], [0.0, 7.11, 15.36], [0.0, 8.95, 16.09], [0.0, 6.77, 17.26], [0.0, 8.62, 17.99], [-1.89, 8.99, 18.14], [-1.89, 5.34, 18.73], [0.0, 5.71, 18.87], [0.0, 7.55, 19.61], [0.0, 5.38, 20.78], [0.0, 7.22, 21.51], [-1.89, 7.54, 21.68], [-9.46, 3.94, 22.22], [-1.9, -0.8, 22.29], [-0.02, 6.08, 23.18], [-1.92, 8.92, 24.19], [-9.46, 0.54, 25.07], [-1.89, 5.93, 25.43], [-0.02, 7.53, 25.85], [-1.93, 7.96, 25.69], [-1.98, -0.7, 26.6], [-5.22, 2.21, 50.85], [-9.06, 2.22, 50.12], [-7.04, -0.35, 49.59], [-2.43, 7.34, 49.14], [-3.9, -0.35, 48.53], [-0.34, 4.77, 47.56], [-6.37, 2.22, 47.22], [-2.67, 7.33, 46.16], [-4.33, -0.35, 45.52], [-9.06, 2.21, 45.33], [-7.4, -0.33, 44.62], [-1.67, 4.78, 43.61], [-5.07, 2.23, 43.3], [-8.8, 2.22, 42.29], [-7.13, -0.32, 41.58], [-2.4, 7.36, 41.4], [-4.07, -0.34, 40.69], [-0.33, 4.79, 39.67], [-6.4, 2.23, 39.37], [-2.66, 7.35, 38.35], [-4.33, -0.35, 37.65], [-9.06, 2.21, 37.46], [-7.4, -0.33, 36.76], [-1.67, 4.78, 35.74], [-5.07, 2.23, 35.44], [-8.8, 2.22, 34.42], [-7.13, -0.32, 33.71], [-2.4, 7.36, 33.53], [-4.12, -0.33, 33.1], [-0.43, 4.8, 31.71], [-6.68, 2.49, 31.22], [-3.06, 7.48, 30.5], [-5.41, -0.35, 30.56], [-0.03, 7.31, 29.73], [-7.58, -0.49, 28.28], [-1.79, 4.8, 28.07], [-5.22, 7.33, 50.85], [-9.06, -2.91, 50.12], [-7.04, 4.78, 49.59], [-2.43, 2.21, 49.14], [-3.9, 4.77, 48.53], [-0.34, 9.89, 47.56], [-6.37, -2.9, 47.22], [-2.67, 2.21, 46.16], [-4.33, 4.77, 45.52], [-9.06, -2.92, 45.33], [-7.4, 4.79, 44.62], [-1.67, -0.34, 43.61], [-5.07, 7.35, 43.3], [-8.8, -2.9, 42.29], [-7.13, 4.8, 41.58], [-2.4, 2.24, 41.4], [-4.07, 4.78, 40.69], [-0.33, 9.91, 39.67], [-6.4, -2.9, 39.37], [-2.66, 2.23, 38.35], [-4.33, 4.77, 37.65], [-9.06, -2.92, 37.46], [-7.4, 4.79, 36.76], [-1.67, -0.34, 35.74], [-5.07, 7.35, 35.44], [-8.8, -2.9, 34.42], [-7.13, 4.8, 33.71], [-2.4, 2.24, 33.53], [-4.1, 4.8, 32.96], [-0.45, 9.9, 31.83], [-6.69, -3.22, 31.17], [-3.03, 2.13, 30.52], [-4.38, 4.81, 30.15], [-0.07, 2.33, 29.69], [-5.64, 4.5, 27.6], [-0.12, 9.94, 28.01]], "relaxed_positions_A": [[-7.57, 0.95, 6.75], [-7.57, 2.56, 7.61], [-5.68, 3.06, 7.39], [-7.57, 4.52, 8.16], [-5.69, 4.89, 8.17], [-7.57, 1.63, 9.12], [-5.68, 4.5, 10.21], [-7.57, 1.14, 11.01], [-5.68, 1.54, 11.14], [-7.57, 3.02, 11.69], [-5.68, 3.39, 11.84], [-7.57, 0.11, 12.57], [-5.68, 3.05, 13.74], [-5.68, 4.9, 14.48], [-5.68, 0.14, 14.62], [-7.57, 1.62, 15.21], [-5.68, 1.99, 15.36], [-5.68, 3.83, 16.09], [-5.68, 1.65, 17.26], [-5.68, 3.5, 17.99], [-7.57, 3.86, 18.14], [-7.57, 0.22, 18.73], [-5.68, 0.59, 18.87], [-5.68, 2.43, 19.61], [-5.68, 0.25, 20.78], [-5.68, 2.1, 21.51], [-7.57, 2.44, 21.67], [-5.68, 3.94, 22.2], [-7.58, 4.29, 22.29], [-5.7, 0.97, 23.19], [-7.54, 3.84, 24.22], [-5.69, 0.54, 25.1], [-7.57, 0.91, 25.3], [-5.68, 2.43, 26.03], [-7.61, 2.83, 25.68], [-7.61, 4.41, 26.67], [-3.79, 0.95, 6.75], [-3.79, 2.56, 7.61], [-1.89, 3.06, 7.39], [-3.79, 4.52, 8.16], [-1.9, 4.89, 8.17], [-3.79, 1.63, 9.12], [-1.89, 4.5, 10.21], [-3.78, 1.14, 11.01], [-1.89, 1.54, 11.14], [-3.79, 3.02, 11.69], [-1.89, 3.39, 11.84], [-3.79, 0.11, 12.57], [-1.89, 3.05, 13.74], [-1.89, 4.9, 14.48], [-1.89, 0.14, 14.62], [-3.79, 1.62, 15.21], [-1.89, 1.99, 15.36], [-1.89, 3.83, 16.09], [-1.89, 1.65, 17.26], [-1.89, 3.5, 17.99], [-3.79, 3.86, 18.14], [-3.79, 0.22, 18.73], [-1.89, 0.59, 18.87], [-1.89, 2.43, 19.61], [-1.89, 0.25, 20.78], [-1.89, 2.1, 21.51], [-3.79, 2.43, 21.67], [-1.89, 3.93, 22.23], [-3.79, 4.29, 22.28], [-1.88, 0.97, 23.18], [-3.82, 3.81, 24.19], [-1.91, 0.57, 25.06], [-3.82, 0.87, 25.26], [-1.9, 2.38, 25.92], [-3.77, 2.8, 25.64], [-3.69, 4.38, 26.62], [-5.68, 6.07, 6.75], [-5.68, -2.56, 7.61], [-3.79, 8.18, 7.39], [-5.68, -0.61, 8.16], [-3.79, -0.23, 8.17], [-5.68, 6.75, 9.12], [-3.79, -0.62, 10.21], [-5.67, 6.26, 11.01], [-3.79, 6.66, 11.14], [-5.68, -2.1, 11.69], [-3.79, -1.74, 11.84], [-5.68, 5.23, 12.57], [-3.79, 8.17, 13.74], [-3.79, -0.22, 14.48], [-3.79, 5.26, 14.62], [-5.68, 6.74, 15.21], [-3.79, 7.11, 15.36], [-3.79, -1.29, 16.09], [-3.79, 6.77, 17.26], [-3.79, -1.62, 17.99], [-5.68, -1.26, 18.14], [-5.68, 5.34, 18.73], [-3.79, 5.71, 18.87], [-3.79, 7.55, 19.61], [-3.79, 5.38, 20.78], [-3.79, 7.22, 21.51], [-5.68, -2.69, 21.69], [-3.79, -1.19, 22.21], [-5.68, -0.8, 22.32], [-3.78, 6.1, 23.2], [-5.64, -1.28, 24.26], [-3.76, 5.68, 25.04], [-5.66, 5.91, 25.49], [-3.79, 7.46, 25.94], [-5.66, -2.26, 25.76], [-5.81, -0.7, 26.69], [-0.0, 0.95, 6.75], [-0.0, 2.56, 7.61], [-7.57, -2.06, 7.39], [-0.0, 4.52, 8.16], [-7.58, -0.23, 8.17], [-0.0, 1.63, 9.12], [-7.57, -0.62, 10.21], [-9.46, -3.98, 11.01], [-7.57, -3.58, 11.14], [0.0, 3.02, 11.69], [-7.57, -1.74, 11.84], [0.0, 0.11, 12.57], [-7.57, -2.07, 13.74], [-7.57, -0.22, 14.48], [-7.57, 5.26, 14.62], [0.0, 1.62, 15.21], [-7.57, -3.13, 15.36], [-7.57, -1.29, 16.09], [-7.57, -3.47, 17.26], [-7.57, -1.62, 17.99], [0.0, 3.86, 18.14], [0.0, 0.22, 18.73], [-7.57, 5.71, 18.87], [-7.57, -2.69, 19.61], [-7.57, 5.38, 20.78], [-7.57, -3.02, 21.51], [-9.46, -2.69, 21.68], [-7.57, -1.19, 22.25], [-9.47, -0.82, 22.34], [-7.56, 6.11, 23.2], [-0.02, 3.83, 24.29], [-7.58, 5.72, 25.04], [-9.47, -4.28, 25.42], [-7.54, -2.77, 25.96], [-9.43, -2.3, 25.84], [-9.3, -0.6, 26.68], [-1.9, 6.07, 6.75], [-1.9, 7.68, 7.61], [-0.0, 8.18, 7.39], [-1.9, -0.61, 8.16], [-0.01, 10.01, 8.17], [-1.89, 6.75, 9.12], [-0.0, 9.62, 10.21], [-1.89, 6.26, 11.01], [-9.46, 1.54, 11.14], [-1.89, 8.14, 11.69], [0.0, 8.51, 11.84], [-1.89, 5.23, 12.57], [0.0, 8.17, 13.74], [0.0, 10.02, 14.48], [0.0, 5.26, 14.62], [-1.89, 6.74, 15.21], [0.0, 7.11, 15.36], [0.0, 8.95, 16.09], [0.0, 6.77, 17.26], [0.0, 8.62, 17.99], [-1.89, 8.99, 18.14], [-1.89, 5.34, 18.73], [0.0, 5.71, 18.87], [0.0, 7.55, 19.61], [0.0, 5.38, 20.78], [0.0, 7.22, 21.51], [-1.9, 7.55, 21.67], [-9.46, 3.94, 22.23], [-1.9, -0.82, 22.3], [-0.01, 6.1, 23.18], [-1.92, 8.94, 24.21], [-9.46, 0.55, 25.06], [-1.88, 5.95, 25.43], [-0.02, 7.55, 25.89], [-1.93, 7.99, 25.72], [-1.99, -0.67, 26.61], [-5.14, 2.21, 50.8], [-8.98, 2.22, 50.08], [-6.96, -0.34, 49.55], [-2.35, 7.34, 49.09], [-3.82, -0.34, 48.49], [-0.26, 4.77, 47.51], [-6.29, 2.22, 47.18], [-2.59, 7.34, 46.11], [-4.25, -0.35, 45.47], [-8.98, 2.21, 45.28], [-7.32, -0.33, 44.58], [-1.59, 4.79, 43.57], [-4.99, 2.23, 43.26], [-8.72, 2.22, 42.24], [-7.05, -0.31, 41.53], [-2.32, 7.37, 41.35], [-3.99, -0.33, 40.65], [-0.26, 4.79, 39.63], [-6.32, 2.23, 39.32], [-2.59, 7.36, 38.31], [-4.25, -0.35, 37.6], [-8.98, 2.21, 37.41], [-7.32, -0.33, 36.71], [-1.59, 4.79, 35.7], [-4.99, 2.23, 35.39], [-8.72, 2.22, 34.37], [-7.05, -0.31, 33.66], [-2.32, 7.37, 33.48], [-4.06, -0.3, 33.1], [-0.44, 4.74, 31.68], [-6.67, 2.55, 31.16], [-3.14, 7.53, 30.46], [-5.5, -0.36, 30.64], [-0.16, 7.31, 29.81], [-7.57, -0.55, 28.24], [-1.8, 4.85, 28.07], [-5.14, 7.33, 50.8], [-8.98, -2.9, 50.08], [-6.96, 4.78, 49.55], [-2.35, 2.22, 49.09], [-3.82, 4.78, 48.49], [-0.26, 9.9, 47.51], [-6.29, -2.9, 47.18], [-2.59, 2.22, 46.11], [-4.25, 4.77, 45.47], [-8.98, -2.91, 45.28], [-7.32, 4.79, 44.58], [-1.59, -0.33, 43.57], [-4.99, 7.35, 43.26], [-8.72, -2.9, 42.24], [-7.05, 4.81, 41.53], [-2.32, 2.25, 41.35], [-3.99, 4.79, 40.65], [-0.26, 9.91, 39.63], [-6.32, -2.89, 39.32], [-2.59, 2.24, 38.31], [-4.25, 4.77, 37.6], [-8.98, -2.91, 37.41], [-7.32, 4.79, 36.71], [-1.59, -0.33, 35.7], [-4.99, 7.35, 35.39], [-8.72, -2.9, 34.37], [-7.05, 4.81, 33.66], [-2.32, 2.25, 33.48], [-4.06, 4.79, 32.96], [-0.43, 9.94, 31.82], [-6.69, -3.28, 31.1], [-3.04, 2.1, 30.46], [-4.37, 4.8, 30.14], [-0.08, 2.34, 29.55], [-5.63, 4.61, 27.6], [-0.11, 9.91, 28.0]], "largest_force_eV_per_A": 0.078}, "notes_on_the_results": {"warnings": ["The slab of TiO₂ carries a field, by which its levels are put 0.25 eV lower at the interface than in its middle. The values are less sure for that.", "In r²SCAN's narrower gaps the two crystals' bands overlap, so charge that passes between them may make the offsets too small.", "The joined cell has rearranged, moving an atom of Ca in SrCaSi by 2.1 Å, and another search could end elsewhere.", "The crystals have begun to react or mix, and the values include that. These atoms have lost at least half of their shortest bonds to their own crystal, and are bonded to the other: 1 Ca of SrCaSi (from Si to O)."]}, "run_times": ["structure search with the learned potential PET-MAD and D3 (252 atoms): 836 s on 16 vCPUs (AMD EPYC).", "r²SCAN+rVV10 potentials and edges of a bulk crystal in our DFT code, 2 runs (6 to 12 atoms): 6 to 7 s each on 16 vCPUs (AMD EPYC, Intel Xeon).", "HSE06 band edges of a bulk crystal in our DFT code, 2 runs (6 to 12 atoms): 8 to 9 s each on 16 vCPUs (AMD EPYC).", "r²SCAN+rVV10 relaxation of a slab in our DFT code, 3 runs (72 to 252 atoms): 89 to 666 s each on 16 vCPUs (Intel Xeon).", "r²SCAN+rVV10 single point of a slab in our DFT code (252 atoms): 205 s on 60 vCPUs (Intel Xeon).", "r²SCAN+rVV10 single point of a slab in our DFT code, 2 runs (72 to 180 atoms): 72 to 149 s each on 16 vCPUs (Intel Xeon)."]}